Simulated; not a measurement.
{"formula": "MnPd8Au2", "space_group": "C2/m", "property": "orbital make-up of the electronic states", "method": {"name": "r²SCAN, with Löwdin's projections of the states", "program": "our DFT code", "known_error": "In our tests on 61 crystals, our DFT code and VASP agreed within 0.05 eV on a centre and 1 point on a share nine times in ten, but another choice of orbitals often changes a share by 10 to 60% of itself, and typically moves a centre by 0.1 eV, or by 0.3 for an early metal's d and 0.7 for a metal's p."}, "notes": ["Our DFT code projects the states on free atoms' orbitals, made orthogonal by Löwdin's method, and our own script averages over energy, so counts and shares are approximate.", "A shell's centre is the mean energy of the middle 80% of its filled states, over all its element's atoms, and its marks are the means around their 10% and 90% points. Its count includes its share of the bonds, so a formally empty shell has one too.", "Energies are from the Fermi level, and states are counted down to −12 eV. A shell may have gaps between its marks, so its centre is a mean and needn't be a level. Weight in a distant band can pull a mark far out, and the centre too.", "Densities of states are of both spins, and are converged to about 5%, except beside narrow peaks and in dips. Those at the Fermi level are averaged over about 0.1 eV, so beside a steep edge they take in its tail.", "The rest of the states lies in shells that aren't named, such as most elements' outer s, or in no orbital, as between the atoms. Most metals' empty p shells aren't projected on, so their neighbours' counts and shares take in part of that weight.", "These states are calculated without spin–orbit coupling, which would split Au 5d.", "The remaining notes are on the crystal's structure and ground state.", "r²SCAN can give a metal moments that are too large, or that the real one lacks, and can choose the wrong order."], "structure": {"cell": {"a": 14.225, "b": 3.946, "c": 6.256, "beta": 105.55}, "sites": [["Mn", "2a", 0, 0, 0], ["Pd", "4i", 0.0882, 0, 0.4464], ["Pd", "4i", 0.1787, 0, 0.9097], ["Pd", "4i", 0.3675, 0, 0.8262], ["Pd", "4i", 0.4563, 0, 0.2714], ["Au", "4i", 0.2745, 0, 0.3612]], "relaxed_in": "r²SCAN", "starting_structure": "a guess, made by putting other elements into another crystal's structure, and relaxing or resizing it with learned potentials"}, "values": {"filled_shells": {"Mn 3d": {"electrons_per_atom": 5.4, "centre_eV": -2.76, "lower_mark_eV": -4.4, "upper_mark_eV": -0.9}, "Pd 4d": {"electrons_per_atom": 9.3, "centre_eV": -2.4, "lower_mark_eV": -4.6, "upper_mark_eV": -0.5}, "Au 5d": {"electrons_per_atom": 9.7, "centre_eV": -4.03, "lower_mark_eV": -5.5, "upper_mark_eV": -1.4}}, "states_at_the_fermi_level_per_eV_per_atom": 0.79, "mean_states_per_eV_per_atom_in_ranges_from_the_fermi_level": {"−1.5 to 0 eV": 1.69, "−0.3 to 0 eV": 1.19, "0 to 0.3 eV": 0.6, "0 to 1.5 eV": 0.35}, "shares_at_the_fermi_level_percent": {"Pd 4d": 82, "Au 5d": 5, "Mn 3d": 1, "the rest": 11}, "states_at_the_fermi_level_per_eV_per_atom_of_its_element": {"Mn 3d": 0.1, "Pd 4d": 0.89, "Au 5d": 0.23}}, "ground_state": {"method": "r²SCAN", "program": "our DFT code", "energy_above_hull_meV_per_atom": 2, "magnetic_order": "ferromagnetic"}, "notes_on_the_results": {"notes": ["Within 1.5 eV of the Fermi level the density of states, per eV and atom and averaged over about 0.1 eV, is highest (1.90) at −0.50 eV. Within 1.5 eV of the Fermi level it is lowest (0.24) at +0.50 eV."]}, "run_times": {"this_property": ["Our DFT code, r²SCAN single point with density of states (11 atoms, 486 k-points, 3,179-point k-mesh for the density of states, spin-polarised): 3.5 min on 16 vCPUs (AMD EPYC)."]}}